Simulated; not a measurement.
{"material": "amorphous Si₈₆Mg₁₄ oxynitride with 6% N", "family": "silicate, aluminate and oxynitride glasses", "design": {"Al": 0, "Mg": 14, "Sr": 0, "La": 0, "Y": 0, "Sc": 0, "Ta": 0, "Ti": 0, "nitrogen": 6}, "nominal_atomic_percent": {"Si": 30.65, "Mg": 4.99, "O": 60.5, "N": 3.86}, "method": "One small cell of this glass, which a learned potential quenched from the melt. r²SCAN in the DFT code relaxed the atoms without spin, in a cell whose volume the potential had set, and HSE06 was run on the result. A gap lies between a cell's highest filled and lowest empty levels at Γ, so tail and defect states count. The formation energy is from the elements' crystals and O₂ and N₂ molecules, with no correction. The quench is many orders of magnitude faster than any real melt's, and the glass has no hydrogen or pores, so a deposited film may be denser or lighter. This composition may crystallise, unmix or lose nitrogen when it is really melted.", "check_against_measurements": "None of these values has been checked against measurements.", "atoms_in_the_cell": {"Mg": 4, "N": 4, "O": 48, "Si": 25}, "shows_crystalline_order": false, "formation_energy_ev_per_atom": -2.716, "r2scan_gap_ev": 4.494, "hse06_gap_ev": 5.472, "relaxation": {"converged": true, "steps": 7, "energy_change_ev": -0.091, "largest_force_left_ev_per_angstrom": 0.019}, "structure_from_the_learned_potential": {"cubic_cell_side_angstrom": 10.478, "positions_angstrom": {"Mg": [[10.273, 4.199, 4.759], [7.004, 5.224, 4.477], [8.72, 2.579, 2.295], [6.021, 2.723, 4.262]], "N": [[4.162, 9.407, 1.088], [3.49, 0.366, 2.918], [7.402, 5.252, 0.709], [3.125, 4.948, 6.758]], "O": [[7.847, 9.38, 8.067], [2.094, 3.837, 1.17], [4.194, 2.769, 4.09], [9.552, 1.503, 4.348], [10.363, 5.302, 0.633], [10.276, 7.611, 3.739], [8.905, 5.569, 4.759], [3.447, 0.595, 5.528], [2.344, 2.067, 7.391], [1.765, 0.311, 0.751], [0.705, 10.372, 3.175], [6.302, 8.512, 6.067], [7.673, 1.266, 9.032], [8.908, 8.055, 5.975], [4.784, 4.21, 0.878], [7.362, 7.317, 4.022], [10.273, 3.835, 2.799], [6.773, 3.741, 5.785], [5.044, 8.589, 3.643], [6.573, 4.111, 2.941], [1.605, 7.084, 7.668], [5.893, 7.499, 10.341], [3.539, 8.1, 9.314], [5.661, 5.488, 7.396], [5.589, 9.895, 9.309], [3.832, 1.841, 0.51], [2.485, 9.722, 7.591], [7.269, 1.583, 3.43], [7.902, 10.458, 5.589], [8.541, 6.563, 9.578], [4.779, 2.936, 7.298], [7.991, 7.711, 1.464], [1.691, 2.095, 4.19], [8.355, 9.748, 3.05], [9.834, 1.367, 1.372], [9.061, 3.617, 9.72], [1.839, 6.667, 5.115], [3.164, 3.74, 9.256], [10.111, 9.264, 1.117], [3.948, 7.56, 6.816], [1.471, 5.873, 2.644], [0.869, 0.342, 5.895], [6.864, 3.637, 8.588], [7.683, 9.946, 0.341], [2.494, 8.211, 3.116], [7.071, 2.722, 0.704], [0.484, 4.777, 6.433], [5.215, 6.302, 5.021]], "Si": [[0.595, 0.915, 4.4], [2.836, 8.149, 7.859], [7.336, 6.877, 0.237], [2.301, 0.579, 6.681], [8.22, 0.507, 4.104], [5.923, 7.773, 4.69], [1.386, 7.137, 3.64], [0.81, 4.641, 1.811], [8.543, 9.212, 1.505], [3.275, 1.516, 4.156], [8.952, 5.135, 10.34], [3.789, 9.149, 2.778], [1.639, 5.849, 6.54], [4.796, 8.711, 10.14], [0.374, 0.176, 1.571], [6.341, 4.111, 1.344], [4.432, 6.048, 6.505], [3.321, 0.472, 1.205], [6.084, 3.905, 7.228], [7.768, 9.106, 6.485], [8.958, 7.162, 4.604], [7.189, 10.221, 9.304], [3.263, 3.424, 7.653], [3.44, 3.426, 0.347], [7.679, 2.745, 9.625]]}}, "structure_relaxed_by_dft": {"cubic_cell_side_angstrom": 10.478, "positions_angstrom": {"Mg": [[10.336, 4.188, 4.745], [7.022, 5.204, 4.463], [8.713, 2.566, 2.259], [6.011, 2.699, 4.236]], "N": [[4.147, 9.42, 1.09], [3.46, 0.359, 2.94], [7.387, 5.26, 0.702], [3.11, 4.962, 6.788]], "O": [[7.836, 9.387, 8.048], [2.076, 3.83, 1.179], [4.188, 2.789, 4.032], [9.572, 1.496, 4.357], [10.361, 5.319, 0.624], [10.277, 7.612, 3.768], [8.934, 5.539, 4.729], [3.471, 0.649, 5.539], [2.32, 2.081, 7.391], [1.755, 0.337, 0.769], [0.705, 10.369, 3.179], [6.297, 8.54, 6.041], [7.684, 1.271, 9.033], [8.891, 8.037, 5.975], [4.771, 4.224, 0.874], [7.349, 7.26, 4.05], [10.25, 3.816, 2.768], [6.759, 3.713, 5.762], [5.045, 8.592, 3.635], [6.58, 4.091, 2.927], [1.612, 7.112, 7.678], [5.91, 7.536, 10.345], [3.562, 8.124, 9.309], [5.664, 5.473, 7.382], [5.6, 9.924, 9.318], [3.826, 1.854, 0.557], [2.528, 9.743, 7.591], [7.29, 1.579, 3.42], [7.907, 10.46, 5.577], [8.552, 6.59, 9.603], [4.758, 2.942, 7.266], [7.994, 7.702, 1.491], [1.689, 2.103, 4.212], [8.368, 9.756, 3.033], [9.784, 1.303, 1.372], [9.052, 3.634, 9.732], [1.825, 6.681, 5.136], [3.168, 3.729, 9.262], [10.147, 9.215, 1.129], [3.969, 7.564, 6.827], [1.434, 5.836, 2.695], [0.895, 0.321, 5.898], [6.853, 3.621, 8.565], [7.732, 9.889, 0.298], [2.487, 8.196, 3.106], [7.059, 2.737, 0.689], [0.467, 4.803, 6.453], [5.205, 6.298, 5.024]], "Si": [[0.61, 0.905, 4.411], [2.848, 8.166, 7.86], [7.338, 6.892, 0.25], [2.32, 0.593, 6.68], [8.242, 0.511, 4.09], [5.914, 7.764, 4.684], [1.382, 7.133, 3.654], [0.789, 4.64, 1.802], [8.578, 9.199, 1.499], [3.271, 1.538, 4.16], [8.946, 5.152, 10.342], [3.776, 9.15, 2.782], [1.624, 5.862, 6.561], [4.804, 8.739, 10.149], [0.364, 0.151, 1.574], [6.327, 4.114, 1.336], [4.426, 6.045, 6.518], [3.303, 0.484, 1.231], [6.071, 3.895, 7.206], [7.766, 9.106, 6.467], [8.963, 7.136, 4.613], [7.206, 10.228, 9.296], [3.256, 3.421, 7.659], [3.425, 3.43, 0.357], [7.679, 2.758, 9.619]]}}, "run_times": ["a learned potential's quench at 7 K/ps in LAMMPS, 4 melts to a run, 4 runs (399 to 401 atoms): 4,051 to 4,096 s each on 4 vCPUs (AMD EPYC).", "a learned potential's quench of 6 small cells in LAMMPS (81 atoms): 196 s on 4 vCPUs (AMD EPYC).", "r²SCAN relaxation, 6 runs (79 to 81 atoms): 19 to 72 s each on 16 vCPUs (Intel Xeon).", "r²SCAN single point, 6 runs (79 to 81 atoms): 7 to 20 s each on 16 vCPUs (Intel Xeon).", "HSE06 single point, 6 runs (79 to 81 atoms): 19 to 37 s each on 16 vCPUs (Intel Xeon)."]}